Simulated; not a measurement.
{"film": "amorphous In–Ga–Zn oxide (In:Ga:Zn = 3:2:1)", "defect": "one added O", "series": "Added O atoms in amorphous In–Ga–Zn oxide (In:Ga:Zn = 3:2:1), from site to site", "method": "Plane-wave PAW DFT in our DFT code, at the one k-point (¼, ¼, ¼) and at the film's own fixed lattice. r²SCAN found the structures, with the middle of a smooth cutoff at 330 eV in the searches and then at 540 eV. HSE06, DD-PBE0 and HISS are single points at those structures, at 510 eV. DD-PBE0 has 1/ε∞ = 0.267 of exact exchange, by the film's calculated ε∞, and HISS is a double range-separated hybrid. An even number of electrons was relaxed without spin, and then tested for a lower magnetic state in r²SCAN, but in the hybrids only at a peroxide's saddles with a narrow gap. \"HSE06, relaxed\" is no single point, but has each structure converged again in HSE06. At each charge DFT relaxed starting structures about the site. Where a first round of those gave a form of the wanted sort, with an even number of electrons, a learned potential proposed more. The lowest form of that sort was taken, which needn't be the lowest in the cell. Where hops were searched, it then settled, step by step, into any lower minimum that it reaches with its charge kept, either over less than 0.2 eV or, if that minimum is no hop away, by a way no higher than its lowest hop. The film wasn't annealed about it. At −2 the added O is an oxide ion like the rest, and is taken to be the one that is left over when all O are matched to the perfect film's sites by the least movement. At 0 two O are bonded, as a peroxide. The first starts lay within about 3.5 Å of the chosen O, and were followed wherever they relaxed to. The charge −1, which has one hole within 4.2 Å of the added O, was searched from their forms. A single hole counts as trapped if two atoms have at least 0.45 of its spin in r²SCAN, by Hirshfeld's moments. r²SCAN tends to spread a hole, and to distort the film too little about it. It may find none where a hybrid would, and the hybrids' single points may bind one too weakly. That, or a missed form, would make the correlation energy U too low. So a hole was also relaxed in HSE06 directly, with the metals pushed back from one O near the defect, and the spin set there. It began from r²SCAN's lowest minimum, or from the form with no hole, and r²SCAN's starts may include its result. In \"HSE06, relaxed\", levels and comparisons between sites take the lower of the two forms, unless that hole went over 4.2 Å away. Where it's over 0.1 eV the lower, those comparisons leave out the other methods' values that involve this charge, as a film's means always do. They leave out those values in every method where HSE06's hole didn't stay at the defect, and r²SCAN's lies over 0.2 eV above one that spread or went elsewhere. A hop moves the defect by over 1.5 Å, or changes which anions are bonded to each other. It keeps its charge all the way, and in r²SCAN has a barrier back of at least 0.15 eV. Ways on which the charge leaves for a band weren't aimed at, and don't count. An oxide ion often moves by pushing on the next, so any O within 3 Å of it may make that move. But where the spare's own place moves no more than 1.5 Å, it's called a rearrangement, and isn't ranked among the ion's hops. A peroxide's paths were searched without spin, so a lower one on which its two holes part would be missed. A hop's barrier is r²SCAN's highest saddle over the start, with no zero-point energy or correction for images. Where it has several, those within 0.1 eV of that one were tested too, and some lower ones, as where its prefactor is large. So was every saddle at which a peroxide's bond is over 1.6 Å long, or shared with a third O, as the hybrids raise those. Its rate adds the waiting time over any of them that lengthens the wait by a quarter or more in some method. An untested one may still be the slowest. A rate is along that one way, and counts no time in any minimum but the start. A hop's end may fall further. A single hop may be undone, so these aren't the activation energies of diffusion. Climbing-image nudged elastic bands (NEBs) ran towards the likeliest neighbouring minima. A saddle was sought at each hump, and any that converged was relaxed down both sides, until saddles, or NEBs with no hump, joined the two ends, or a few rounds had run. The lowest hops found are given, with each sort of end in turn. Rates are from harmonic transition-state theory with quantum modes and no thermal expansion, times Skodje and Truhlar's tunnelling factor for a parabolic barrier. A prefactor is one saddle's rate divided by exp(−barrier/kT), so it includes the zero-point energy, which the barrier leaves out. Every method's rate has r²SCAN's prefactor, in which any other mode within 15 cm⁻¹ of zero counts as 15. The modes are the whole cell's, at the lower cutoff. Structures and charges are r²SCAN's. A way that was still unjoined after a few rounds of NEBs was dropped, unless those put it under every joined hop, in which case more were run. In, Ga and Zn count as bonded to O, F or N within 2.65, 2.35 and 2.5 Å, and to Cl within 0.35 more. Two anions are bonded within 2.1 Å, or 2.3 with Cl. A metal's count of O leaves out an added O₂. Its bond to O is broken or made if it passes that length by 0.15 Å on both sides.", "film's_making": "The film is modelled by 8 cubic, periodic and stoichiometric cells of 174 atoms, with no surface and no hydrogen of their own. A learned potential cooled each from a melt, at 10 K/ps from 1,900 to 700 K, at no pressure. r²SCAN relaxed the cells to zero pressure, though a cube keeps a shear stress of about 1 GPa, and aged them: it put a vacancy (neutral, and +2) or a proton at each O, or a hydride beside each metal atom, relaxed, undid that and relaxed again, and kept any form that was over 0.04 eV lower with no O–O or metal–metal bond. A wider search can still find lower ones. A sputtered or ALD film isn't made so, and its structure may differ.", "known_errors": "At 14 sites of seven such defects in two compositions, r²SCAN's search was repeated with about twice the starts and paths. Two, of F and Cl in an O's place, found lower starts and hadn't ended. Of the others' 14 lowest barriers, eight stayed within 0.05 eV, and six fell, by 3 to 23%, so a lower hop is often missed. Converged again in cells four times as large, in r²SCAN at the lower cutoff, 13 barriers moved by 0.06 eV (root mean square; 4% of their mean), and one of them by about 20%. Another, which moves 26 atoms, didn't converge there. At the same structures, 94 r²SCAN barriers, none of them O₂'s, differed in VASP by 0.05 eV (root mean square; 4% of their mean), and the oxide ion's by 9%. Against the RPA at the same structures, 131 barriers of F, Cl, N₂ and the oxide ion differed by 8% in r²SCAN, 4% in HSE06, 5% in DD-PBE0 and 14% in HISS (root mean squares, over their mean of 1.3 eV). But 31 of a peroxide were on average 5% under the RPA's in r²SCAN, and 28% over it in HSE06, 33% in DD-PBE0 and 55% in HISS. These defects' prefactors weren't tested, and nor was the harmonic approximation.", "lab_check": "We know of no measured barrier or rate that is surely this defect's, so these values are unchecked.", "cell": {"atoms": "In36 Ga24 Zn12 O102", "side_Å": 13.03, "film's_density_g/cm³": 6.15}, "site": "cell 4, site 167, an O that was chosen at random, apart from its cell's others", "charges": [{"charge": "−2", "start": {"it_is": "an oxide ion", "its_anions": [{"atom": "O", "its_metals_(and_how_many_O_each_has)": "Ga at 1.84 Å (5 O), Zn at 1.90 Å (5 O), In at 2.04 Å (6 O)", "Bader_charge_e": -1.28}]}, "other_charges'_lowest_forms,_with_electrons_at_the_conduction_edge": {"0": {"away_Å": 7.8, "over_this_start,_with_that_move_but_no_barrier_eV": {"r²SCAN": 0.89, "HSE06": 1.36, "DD-PBE0": 2.13, "HISS": 2.5, "HSE06, relaxed": 1.45}}, "−1": {"away_Å": 0.1, "over_this_start,_with_that_move_but_no_barrier_eV": {"r²SCAN": 0.57, "HSE06": 1.21, "DD-PBE0": 1.63, "HISS": 1.89, "HSE06, relaxed": 0.92}}}, "search": "22 relaxations at neighbouring places, 23 NEBs and 33 saddles, some of which may be the same", "hops": [{"hop": "the spare oxide ion moves on", "the_spare's_place_moves,_whichever_O_takes_it,_by_Å": 1.77, "saddles_on_the_way": 2, "film's_change": {"furthest_move": "O by 1.77 Å", "move_over_0.5_Å": "12 O, 3 Zn, 2 Ga and 1 In", "bonds_broken": "3 In–O, 2 Ga–O and 2 Zn–O", "bonds_made": "4 In–O, 2 Ga–O and 3 Zn–O"}, "saddle": {"its_unstable_mode_moves_most": "O", "moving_O's_metals": "Zn at 1.83 Å (4 O), Ga at 1.98 Å (5 O), In at 1.99 Å (6 O)", "atoms_within_3.5_Å_of_the_moving_O_xyz": "O 0.00 0.00 0.00; Zn -1.16 0.75 1.21; Ga -1.25 -0.39 -1.48; In 1.33 -1.48 -0.08; O -2.37 0.68 -0.39; O -0.20 -2.03 -1.63; O 2.43 0.25 -1.07; O -0.20 0.62 -2.60; O 0.46 2.17 1.70; In 1.04 2.14 -1.75; O -0.36 -1.22 2.79; O 2.60 -0.98 1.64; O -0.47 3.34 -0.76", "imaginary_wavenumber_cm⁻¹": 64}, "end": {"it_is": "an oxide ion", "its_anions": [{"atom": "O", "its_metals_(and_how_many_O_each_has)": "Zn at 1.93 Å (5 O), In at 2.09 Å (6 O), In at 2.17 Å (6 O)", "Bader_charge_e": -1.27}]}, "end_over_the_start_eV": {"r²SCAN": 0.35, "HSE06": 0.38, "DD-PBE0": 0.39, "HISS": 0.46, "HSE06, relaxed": 0.38}, "barrier_eV": {"r²SCAN": 0.59, "HSE06": 0.62, "DD-PBE0": 0.64, "HISS": 0.76, "HSE06, relaxed": 0.61}, "barrier's_range_across_methods": {"eV": 0.17, "percent_of_their_mean": 26}, "zero-point_change_eV": -0.05, "rates": {"100 °C": {"prefactor_THz": 14.0, "log10_of_the_rate_per_second": {"HSE06": 4.7, "DD-PBE0": 4.5, "HISS": 2.9, "HSE06, relaxed": 4.9}, "range_in_decades": 2.0}, "250 °C": {"prefactor_THz": 12.0, "log10_of_the_rate_per_second": {"HSE06": 7.1, "DD-PBE0": 6.9, "HISS": 5.7, "HSE06, relaxed": 7.2}, "range_in_decades": 1.4}, "400 °C": {"prefactor_THz": 11.0, "log10_of_the_rate_per_second": {"HSE06": 8.4, "DD-PBE0": 8.2, "HISS": 7.3, "HSE06, relaxed": 8.5}, "range_in_decades": 1.1}}, "notes": ["At the saddle, in r²SCAN, the highest filled level lies over the conduction edge or within 0.3 eV of it, so in a larger cell the band may take its electrons.", "Much of the cell rearranges on the way, so its barrier and prefactor may depend strongly on the cell's size."]}, {"hop": "the spare oxide ion moves on", "the_spare's_place_moves,_whichever_O_takes_it,_by_Å": 5.97, "saddles_on_the_way": 3, "film's_change": {"furthest_move": "O by 2.04 Å", "move_over_0.5_Å": "16 O, 5 Zn, 4 In and 2 Ga", "bonds_broken": "7 In–O, 2 Ga–O and 5 Zn–O", "bonds_made": "7 In–O, 6 Ga–O and 3 Zn–O"}, "saddle": {"its_unstable_mode_moves_most": "Zn", "moving_O's_metals": "Ga at 1.96 Å (5 O), In at 2.21 Å (6 O), Zn at 2.33 Å (5 O), In at 2.61 Å (7 O)", "atoms_within_3.5_Å_of_the_moving_O_xyz": "O 0.00 0.00 0.00; Ga 1.78 0.81 0.13; In -0.30 0.58 -2.11; Zn 0.95 -1.96 0.83; Ga -2.13 1.26 0.07; In -0.34 0.28 2.58; O 1.79 0.88 -1.78; O -2.39 -0.01 -1.27; O 1.16 1.93 1.54; O -0.94 2.42 -0.87; O 2.56 -0.79 0.61; O -0.66 -1.83 2.00; O -2.26 0.55 1.74; Zn -2.16 -2.03 -1.49; Zn -2.52 -1.74 1.68; O 1.15 -3.26 -0.53"}, "end": {"it_is": "an oxide ion", "its_anions": [{"atom": "O", "its_metals_(and_how_many_O_each_has)": "Ga at 1.87 Å (5 O), In at 2.05 Å (5 O), In at 2.26 Å (6 O)", "Bader_charge_e": -1.29}]}, "end_over_the_start_eV": {"r²SCAN": 0.13, "HSE06": 0.33, "DD-PBE0": 0.37, "HISS": 0.71, "HSE06, relaxed": 0.33}, "barrier_eV": {"r²SCAN": 0.62, "HSE06": 0.86, "DD-PBE0": 0.9, "HISS": 1.3}, "barrier's_range_across_methods": {"eV": 0.68, "percent_of_their_mean": 74}, "notes": ["At the saddle, a run in relaxed HSE06 failed.", "It has no rates, as the start or the saddle has another imaginary mode, or the saddle none.", "Much of the cell rearranges on the way, so its barrier and prefactor may depend strongly on the cell's size."]}], "barriers_of_the_other_hops_that_were_found,_in_r²SCAN_at_the_lower_cutoff_eV": [0.62, 0.72, 1.36, 1.53, 1.69], "notes": ["r²SCAN's search also met a minimum 0.60 eV under the start, with the defect 6.0 Å away and 17 of the atoms moved by over 0.5 Å. That may be a gain of the film's own.", "In r²SCAN, another charge's lowest form lies under the top of every hop that was found, so it may sooner change its charge. Doing so in place may take more."]}, {"charge": "0", "start": {"it_is": "a peroxide ion", "bonds": ["O–O at 1.495 Å"], "its_anions": [{"atom": "O", "its_metals_(and_how_many_O_each_has)": "Ga at 1.97 Å (5 O), Ga at 2.02 Å (5 O), Zn at 2.15 Å (6 O)", "Bader_charge_e": -0.78}, {"atom": "O", "its_metals_(and_how_many_O_each_has)": "In at 2.18 Å (5 O), Zn at 2.24 Å (6 O)", "Bader_charge_e": -0.66}]}, "other_charges'_lowest_forms,_with_electrons_at_the_conduction_edge": {"−1": {"away_Å": 7.8, "over_this_start,_with_that_move_but_no_barrier_eV": {"r²SCAN": -0.32, "HSE06": -0.15, "DD-PBE0": -0.5, "HISS": -0.6, "HSE06, relaxed": -0.54}}, "−2": {"away_Å": 7.8, "over_this_start,_with_that_move_but_no_barrier_eV": {"r²SCAN": -0.89, "HSE06": -1.36, "DD-PBE0": -2.13, "HISS": -2.5, "HSE06, relaxed": -1.45}}}, "search": "36 relaxations at neighbouring places, 14 NEBs and 17 saddles, some of which may be the same", "hops": [{"hop": "the O–O bond passes to another pair of O", "saddles_on_the_way": 1, "film's_change": {"furthest_move": "O by 1.01 Å", "move_over_0.5_Å": "1 O and 1 In", "bonds_made": "1 In–O"}, "saddle": {"its_unstable_mode_moves_most": "O", "bonds": ["O–O at 1.958 Å", "O–O at 1.957 Å"], "its_anions": [{"atom": "O", "its_metals_(and_how_many_O_each_has)": "Ga at 1.86 Å (4 O), Zn at 1.98 Å (4 O), In at 2.32 Å (5 O)", "Bader_charge_e": -1.04}, {"atom": "O", "its_metals_(and_how_many_O_each_has)": "Ga at 1.92 Å (5 O), Ga at 1.94 Å (5 O), Zn at 2.05 Å (6 O)", "Bader_charge_e": -1.09}, {"atom": "O", "its_metals_(and_how_many_O_each_has)": "Zn at 2.14 Å (6 O), In at 2.30 Å (5 O)", "Bader_charge_e": -0.65}], "moving_O's_metals": "Zn at 2.14 Å (6 O), In at 2.30 Å (5 O)", "atoms_within_3.5_Å_of_the_moving_O_xyz": "O 0.00 0.00 0.00; O 1.16 -0.25 1.56; O -1.45 -0.09 -1.31; Zn -0.85 -0.42 1.91; In 1.91 1.08 -0.69; Ga -0.21 -0.23 -2.69; O -0.80 -2.46 1.02; O 0.73 1.38 -2.45; O 0.99 -1.55 -2.32; In 0.35 -2.86 -0.77; O 1.59 2.45 0.91; In -2.57 -1.68 -0.04; O -0.43 1.53 2.65; O -2.79 -0.31 1.50; O -1.14 2.95 -0.72; Ga 1.53 1.36 2.56; Ga 2.65 -1.44 1.35; Zn -2.45 1.59 -1.65; O 3.40 -0.25 0.02; In -0.43 3.16 1.20", "imaginary_wavenumber_cm⁻¹": 328}, "end": {"it_is": "a peroxide ion", "bonds": ["O–O at 1.517 Å"], "its_anions": [{"atom": "O", "its_metals_(and_how_many_O_each_has)": "Ga at 1.89 Å (4 O), Zn at 2.03 Å (4 O)", "Bader_charge_e": -0.77}, {"atom": "O", "its_metals_(and_how_many_O_each_has)": "Zn at 2.16 Å (6 O), In at 2.43 Å (6 O)", "Bader_charge_e": -0.67}]}, "end_over_the_start_eV": {"r²SCAN": 0.32, "HSE06": 0.36, "DD-PBE0": 0.37, "HISS": 0.43, "HSE06, relaxed": 0.35}, "barrier_eV": {"r²SCAN": 0.79, "HSE06": 1.18, "DD-PBE0": 1.22, "HISS": 1.49, "HSE06, relaxed": 1.17}, "barrier's_range_across_methods": {"eV": 0.69, "percent_of_their_mean": 59}, "zero-point_change_eV": -0.04, "rates": {"100 °C": {"prefactor_THz": 24.0, "log10_of_the_rate_per_second": {"r²SCAN": 2.7, "HSE06": -2.5, "DD-PBE0": -3.1, "HISS": -6.7, "HSE06, relaxed": -2.4}, "range_in_decades": 9.4}, "250 °C": {"prefactor_THz": 20.0, "log10_of_the_rate_per_second": {"r²SCAN": 5.6, "HSE06": 1.9, "DD-PBE0": 1.5, "HISS": -1.0, "HSE06, relaxed": 2.0}, "range_in_decades": 6.7}, "400 °C": {"prefactor_THz": 18.0, "log10_of_the_rate_per_second": {"r²SCAN": 7.3, "HSE06": 4.4, "DD-PBE0": 4.1, "HISS": 2.1, "HSE06, relaxed": 4.5}, "range_in_decades": 5.2}}}], "barriers_of_the_other_hops_that_were_found,_in_r²SCAN_at_the_lower_cutoff_eV": [1.06, 1.23, 1.51, 1.62, 1.91, 2.17], "notes": ["In r²SCAN, HSE06, DD-PBE0, HISS and relaxed HSE06, another charge's lowest form lies under the top of every hop that was found, so it may sooner change its charge in a film that has free electrons. Doing so in place may take more."]}], "note_on_the_runs": "A run of rough relaxations has up to four, with the time of all and the steps of the longest.", "run_times": ["rough r²SCAN relaxations of a search, in our DFT code, 15 runs (175 atoms): 240 to 1,133 s each on 4 vCPUs (AMD EPYC, AMD EPYC 9755, Intel Xeon).", "rough r²SCAN bands, with their saddles and descents, in our DFT code, 37 runs (175 atoms): 296 to 4,290 s each on 4 vCPUs (AMD EPYC, AMD EPYC 9755, Intel Xeon).", "r²SCAN saddle search and single point, in our DFT code, 3 runs (175 atoms): 211 to 418 s each on 8 vCPUs (AMD EPYC, Intel Xeon).", "single points in HSE06, DD-PBE0, HISS, with the search for lower states, in our DFT code, 6 runs (175 atoms): 689 to 1,368 s each on 16 vCPUs (AMD EPYC, AMD EPYC 9755, Intel Xeon, Intel Xeon 6975P-C).", "HSE06 saddle search and single point, in our DFT code, 2 runs (175 atoms): 806 to 1,734 s each on 16 vCPUs (AMD EPYC, AMD EPYC 9755).", "r²SCAN relaxation and single point, in our DFT code, 3 runs (175 atoms): 328 to 395 s each on 8 vCPUs (Intel Xeon).", "HSE06 relaxation and single point, in our DFT code, 3 runs (175 atoms): 753 to 827 s each on 16 vCPUs (AMD EPYC 9755, Intel Xeon 6975P-C).", "the whole cell's rough r²SCAN force constants, by finite differences, in our DFT code, 5 runs (175 atoms): 12,536 to 27,262 s each on 4 vCPUs (AMD EPYC, Intel Xeon)."]}